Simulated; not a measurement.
{"subject": "Segregation of W to the Σ13 (431)[-111] symmetric tilt boundary of Mo (bcc)", "series": ["Guests at the Σ13 (431)[-111] symmetric tilt boundary of Mo (bcc), in which the guest changes", "W at the grain boundaries of Mo (bcc), in which the boundary changes", "W at the Σ13 (431)[-111] symmetric tilt boundary of bcc metals, in which the host changes"], "method": "Plane-wave PAW r²SCAN, at a cutoff of 450 eV, with no spin–orbit coupling, zero-point energy or entropy. The periodic cell has 160 sites and one guest for every 1.01 nm² of the boundary, 10.3 Å from its images. Its size is fixed, and its second boundary, whose atoms are held, is 12.6 Å away. The learned potential PET-MAD proposed forms at the boundary from 21 starts. r²SCAN relaxed 6 of those forms, mostly the likeliest to be lowest. The perfect crystal, in a cell of 128 sites, was searched likewise. The starts had the guest both on sites and in holes, and an atom that it replaces goes to the perfect crystal. A guest beside a vacancy wasn't tried, and a large one may lie lower there. Relaxations ran to 0.015 eV/Å, looser than the program's default, on 4 k-points with a Gaussian smearing of 0.25 eV. Each energy is a single point on 24 k-points, at a smearing of 0.15 eV, with a search for lower electronic states, extrapolated to no smearing. In those the program solves a few k-points and interpolates to the rest, which isn't its default, and the search's trials take a coarser mesh. The other cells' meshes are about as dense. The other methods are such single points on r²SCAN's lowest structures, scaled to their own volume of Mo: PBEsol (330 eV, lengths × 0.9932) and RPBE (330 eV, lengths × 1.008). Neighbours are an element's atoms up to 1.25 times as far as its nearest. A segregation energy is a form's energy less that of the guest's lowest form in the perfect crystal, so a negative one means that the boundary binds it. Whether the guest would dissolve or precipitate isn't tested.", "known_errors": "In our tests on 14 cases in metals, twice the area moved the lowest segregation energy by 0.04 eV on average (6% of the mean size, and at most 0.20 eV), and the change in the work of separation by 0.05 eV on average (5% of the mean size, and at most 0.39 eV). Harder searches on other potentials found a form over 0.05 eV lower, in the bulk or at the boundary, in none of 40 random cases, and on the faces in 1 of 40.", "lab_check": "This sort missed its lab check, of segregation energies in metals. Differences between guests' enthalpies in one metal were off by 0.43 eV, or 139% of their measured size. The median of three of our higher-energy boundaries stood for a polycrystal. Ours is the lowest site's energy at 0 K, while a measurement is made hot, and averages over many sites.", "clean_boundary": {"method": "r²SCAN", "crystal": "bcc", "sigma": 13, "disorientation_deg": 27.8, "energy_J_m2": 1.931, "excess_volume_A": 0.25, "work_of_separation_J_m2": 4.53, "roomiest_hole_radius_A": 2.06, "roomiest_hole_radius_in_the_bulk_A": 1.76, "repeat_in_coincidence_cells": 1, "found_by": "A search of 2,399 trials on interatomic potentials, ranked by the learned PET-MAD, varied the grains' slide, the boundary's number of atoms and its repeat, at the crystal's composition. r²SCAN relaxed the lowest candidates, and this is the lowest of those that ended soundly, or the simplest that ties with it."}, "in_the_perfect_crystal": [{"form": "in place of Mo", "r²SCAN": {"site_without_the_guest": {"neighbours": "14 Mo at a mean 2.91 Å", "Voronoi_volume_A3": 15.6}, "guest_to_neighbours_A": {"Mo": [2.73, 2.73, 2.73, 2.73, 2.73, 2.73, 2.73, 2.73, 3.15, 3.15, 3.15, 3.15, 3.15, 3.15]}, "guest_Voronoi_volume_A3": 15.7, "largest_move_of_the_host_A": 0.0, "guest_Bader_charge_e": -0.18}}], "at_the_boundary": [{"form": "in place of Mo, 3.5 Å from the plane", "such_places_per_nm2": 7.9, "r²SCAN": {"site_without_the_guest": {"neighbours": "14 Mo at a mean 2.92 Å", "Voronoi_volume_A3": 15.9}, "guest_to_neighbours_A": {"Mo": [2.67, 2.73, 2.73, 2.74, 2.76, 2.76, 2.78, 2.81, 3.09, 3.13, 3.16, 3.16, 3.19, 3.22]}, "guest_Voronoi_volume_A3": 15.9, "largest_move_of_the_host_A": 0.03, "guest_Bader_charge_e": -0.17, "segregation_energy_eV": 0.02}}, {"form": "in place of Mo, 2.9 Å from the plane", "such_places_per_nm2": 7.9, "r²SCAN": {"site_without_the_guest": {"neighbours": "14 Mo at a mean 2.90 Å", "Voronoi_volume_A3": 15.5}, "guest_to_neighbours_A": {"Mo": [2.66, 2.69, 2.7, 2.73, 2.73, 2.73, 2.78, 2.81, 3.01, 3.11, 3.13, 3.17, 3.18, 3.19]}, "guest_Voronoi_volume_A3": 15.5, "largest_move_of_the_host_A": 0.03, "guest_Bader_charge_e": -0.15, "segregation_energy_eV": 0.03}}, {"form": "in place of Mo, 2.3 Å from the plane", "such_places_per_nm2": 7.9, "r²SCAN": {"site_without_the_guest": {"neighbours": "11 Mo at a mean 2.84 Å", "Voronoi_volume_A3": 16.2}, "guest_to_neighbours_A": {"Mo": [2.56, 2.69, 2.69, 2.72, 2.73, 2.73, 2.78, 3.0, 3.09, 3.12, 3.14, 3.19]}, "guest_Voronoi_volume_A3": 16.2, "largest_move_of_the_host_A": 0.03, "guest_Bader_charge_e": -0.15, "segregation_energy_eV": 0.1}}, {"form": "in place of Mo, 0.9 Å from the plane (the roomiest site)", "such_places_per_nm2": 7.9, "r²SCAN": {"site_without_the_guest": {"neighbours": "12 Mo at a mean 2.95 Å", "Voronoi_volume_A3": 17.7}, "guest_to_neighbours_A": {"Mo": [2.69, 2.72, 2.73, 2.81, 2.82, 2.85, 2.86, 2.98, 3.2, 3.22, 3.22, 3.28, 3.34]}, "guest_Voronoi_volume_A3": 17.7, "largest_move_of_the_host_A": 0.02, "guest_Bader_charge_e": -0.05, "segregation_energy_eV": 0.1}}, {"form": "in place of Mo, 0.6 Å from the plane (the tightest site)", "such_places_per_nm2": 7.9, "r²SCAN": {"site_without_the_guest": {"neighbours": "10 Mo at a mean 2.78 Å", "Voronoi_volume_A3": 15.5}, "guest_to_neighbours_A": {"Mo": [2.51, 2.55, 2.68, 2.68, 2.73, 2.73, 2.85, 2.99, 3.01, 3.09]}, "guest_Voronoi_volume_A3": 15.6, "largest_move_of_the_host_A": 0.03, "guest_Bader_charge_e": -0.32, "segregation_energy_eV": 0.11}}, {"form": "in place of Mo, 1.7 Å from the plane", "such_places_per_nm2": 7.9, "r²SCAN": {"site_without_the_guest": {"neighbours": "9 Mo at a mean 2.78 Å", "Voronoi_volume_A3": 16.4}, "guest_to_neighbours_A": {"Mo": [2.52, 2.66, 2.69, 2.72, 2.73, 2.73, 2.85, 3.01, 3.08, 3.13]}, "guest_Voronoi_volume_A3": 16.4, "largest_move_of_the_host_A": 0.04, "guest_Bader_charge_e": -0.15, "segregation_energy_eV": 0.14}}], "lowest_form": {"segregation_energy_eV": {"r²SCAN": 0.02, "PBEsol": 0.02, "RPBE": 0.02}, "agreement": "In r²SCAN, PBEsol and RPBE the value is within 0.05 eV of zero."}, "cohesion": {"method": "The cell is parted at the weakest cut that was found for the clean boundary (others may be as weak) by 13 Å of vacuum, with a dipole correction, and relaxed. The change in the work of separation is the guest's energy on the faces less that in its lowest form at the boundary (Rice and Wang's measure), so a positive one strengthens it and a negative one embrittles it. This is ideal brittle parting, with no plasticity, and it matters only as far as the guest gathers there. r²SCAN relaxed 3 of the potential's forms on the faces.", "lab_check": "This sort passed its lab check, of the sign of a guest's effect on cohesion in metals. Most of those measurements are loose, and the size of the change is unchecked.", "with_the_guest_in_its_lowest_form_on_or_just_under_either_face": {"form": "in place of Mo, 2.3 Å beneath the outermost plane of a face", "r²SCAN": {"site_without_the_guest": {"neighbours": "10 Mo at a mean 2.77 Å", "Voronoi_volume_A3": 15.1}, "guest_to_neighbours_A": {"Mo": [2.55, 2.69, 2.72, 2.72, 2.73, 2.73, 2.74, 2.76, 3.0, 3.05, 3.15, 3.15, 3.15, 3.16]}, "guest_Voronoi_volume_A3": 15.2, "largest_move_of_the_host_A": 0.04, "guest_Bader_charge_e": -0.03, "change_in_work_function_eV": 0.01, "segregation_energy_eV": 0.01}, "change_in_work_of_separation_eV_per_guest": {"r²SCAN": -0.01, "PBEsol": -0.01, "RPBE": -0.01}, "at_this_coverage": {"r²SCAN": {"J_m2": 0.0, "percent_of_the_clean_work": 0.0}}, "agreement": "In r²SCAN, PBEsol and RPBE the value is within 0.05 eV of zero."}, "with_the_guest_left_where_that_cut_finds_it": "That cut misses the guest, which stays 2.9 Å under a face."}, "structure": {"about": "The lowest form at the boundary, relaxed in r²SCAN, in Å, from the guest outwards. The boundary is normal to z.", "cell": [[10.915, 0.0, 0.0], [-4.548, 9.276, 0.0], [0.0, 0.0, 25.211]], "atoms": "W 0.00 0.00 0.00; Mo -0.86 2.47 0.51; Mo 2.73 0.00 0.00; Mo -2.73 0.00 0.00; Mo -0.99 -1.86 1.75; Mo 0.93 -2.50 -0.70; Mo -0.90 -0.72 -2.51; Mo 0.95 1.77 -1.92; Mo 0.92 0.76 2.54; Mo 1.74 -1.86 1.74; Mo 1.87 2.46 0.52; Mo -1.80 -2.50 -0.70; Mo -1.78 1.77 -1.92; Mo 1.83 -0.72 -2.51; Mo -1.80 0.77 2.55; Mo -0.29 -1.31 4.08; Mo 0.16 3.31 2.84; Mo -3.59 2.46 0.51; Mo 0.04 -4.27 1.13; Mo 0.02 4.27 -1.32; Mo -3.63 -0.72 -2.51; Mo 3.66 -2.50 -0.70; Mo 0.02 1.06 -4.38; Mo 3.68 1.77 -1.92; Mo -3.72 -1.86 1.74; Mo 3.65 0.77 2.55; Mo 0.03 -3.23 -3.18; Mo 2.44 -1.31 4.08; Mo -2.57 3.31 2.84; Mo 4.47 -1.86 1.74; Mo -2.69 -4.27 1.13; Mo 2.77 -4.26 1.13; Mo -4.51 1.77 -1.92; Mo -2.71 4.27 -1.32; Mo 2.88 3.31 2.84; Mo -3.02 -1.31 4.08; Mo 2.75 4.27 -1.32; Mo 4.56 -0.72 -2.51; Mo -2.71 1.06 -4.38; Mo -4.54 0.77 2.55; Mo -0.91 3.56 -3.77; Mo 2.74 1.06 -4.38; Mo -2.70 -3.23 -3.18; Mo 0.93 -1.45 -4.99; Mo 2.76 -3.23 -3.18; Mo 5.46 0.00 0.00; Mo 1.82 3.56 -3.77; Mo -1.80 -1.45 -4.99; Mo 0.50 0.38 5.79; Mo 0.47 -3.86 4.35; Mo -0.53 2.79 5.18; Mo -2.23 0.38 5.79; Mo -2.25 -3.86 4.35; Mo 2.20 2.79 5.18; Mo -3.63 3.56 -3.77; Mo 3.66 -1.45 -4.99; Mo 3.20 -3.86 4.35; Mo 3.23 0.38 5.79; Mo 5.16 -1.31 4.08; Mo -3.26 2.79 5.18; Mo -6.32 2.46 0.51; Mo -5.30 3.31 2.84; Mo -1.31 -2.17 6.40; Mo -0.91 0.32 -6.82; Mo -4.53 -1.45 -4.99; Mo 6.39 -2.50 -0.70; Mo 0.90 2.87 -6.21; Mo 1.42 -2.17 6.40; Mo -0.87 -3.95 -5.69; Mo -5.43 4.27 -1.32; Mo 5.50 -4.26 1.13; Mo -5.44 1.06 -4.37; Mo 1.82 0.32 -6.82; Mo -1.83 2.87 -6.21; Mo 5.49 -3.23 -3.18; Mo 1.86 -3.95 -5.69; Mo -4.96 0.38 5.79; Mo 0.12 -2.09 -7.43; Mo -3.64 0.32 -6.82; Mo 3.63 2.87 -6.21; Mo -4.04 -2.17 6.40; Mo 4.15 -2.17 6.40; Mo -1.34 2.14 7.62; Mo 1.39 2.14 7.62; Mo -2.61 -2.09 -7.43; Mo 4.55 0.32 -6.82; Mo -6.36 3.56 -3.77; Mo -4.56 2.87 -6.21; Mo 2.85 -2.09 -7.43; Mo -0.43 -0.36 8.23; Mo 5.93 -3.86 4.35; Mo 4.59 -3.95 -5.69; Mo -0.45 -4.63 6.91; Mo -5.99 2.79 5.18; Mo 2.30 -0.36 8.23; Mo 2.27 -4.63 6.91; Mo -0.12 2.01 -8.53; Mo -3.16 -0.36 8.23; Mo -4.07 2.14 7.62; Mo -3.18 -4.63 6.91; Mo 4.11 2.14 7.62; Mo 2.61 2.01 -8.53; Mo -2.85 2.01 -8.53; Mo 0.49 -2.86 8.83; Mo -0.88 4.56 -8.25; Mo 5.58 -2.09 -7.43; Mo -2.23 -2.86 8.83; Mo 1.85 4.56 -8.25; Mo 5.03 -0.36 8.23; Mo 5.00 -4.63 6.91; Mo 3.22 -2.86 8.83; Mo 7.32 -3.95 -5.69; Mo -3.61 4.56 -8.25; Mo -0.57 -2.62 -9.77; Mo -1.34 -0.08 -10.05; Mo 1.39 -0.08 -10.05; Mo 0.49 1.41 10.10; Mo -0.44 3.92 9.42; Mo 2.16 -2.62 -9.77; Mo -5.57 2.01 -8.53; Mo -2.24 1.41 10.10; Mo 2.28 3.92 9.42; Mo -3.30 -2.62 -9.77; Mo 3.22 1.41 10.10; Mo -3.17 3.92 9.42; Mo -1.36 -1.08 10.69; Mo 1.37 -1.08 10.69; Mo -4.07 -0.08 -10.05; Mo 4.12 -0.08 -10.05; Mo 5.95 -2.86 8.83; Mo 0.57 2.55 -10.86; Mo 4.89 -2.62 -9.77; Mo -4.97 1.41 10.10; Mo -6.34 4.56 -8.25; Mo -2.15 2.55 -10.86; Mo -4.09 -1.08 10.69; Mo 4.10 -1.08 10.69; Mo 3.30 2.55 -10.86; Mo -5.90 3.92 9.42; Mo -0.44 -3.58 11.29; Mo 2.29 -3.58 11.29; Mo -4.88 2.55 -10.86; Mo 0.45 -1.77 -12.09; Mo -3.17 -3.58 11.29; Mo -1.36 -4.32 -11.48; Mo 1.37 -4.32 -11.48; Mo -1.34 3.19 11.90; Mo 1.39 3.19 11.90; Mo -2.28 -1.77 -12.09; Mo 3.17 -1.77 -12.09; Mo -0.41 0.69 -12.60; Mo 2.32 0.69 -12.60; Mo 5.02 -3.58 11.29; Mo 4.10 -4.32 -11.48; Mo -4.07 3.19 11.90; Mo -3.14 0.69 -12.60; Mo 5.90 -1.77 -12.09; Mo 5.05 0.69 -12.60; Mo 6.82 -4.32 -11.48; Mo -6.80 3.19 11.90"}, "run_times": ["relaxations with the learned potential PET-MAD, which propose the guest's sites, 3 runs (128 to 160 atoms): 89 to 237 s each on 16 vCPUs (AMD EPYC).", "r²SCAN relaxation, 12 runs (128 to 160 atoms): 177 to 1,351 s each on 8 vCPUs (AMD EPYC, Intel Xeon).", "r²SCAN single point, with a search for lower electronic states, in the DFT code, 10 runs (128 to 160 atoms): 340 to 5,791 s each on 16 vCPUs (AMD EPYC, Intel Xeon).", "r²SCAN single point, with a search for lower electronic states, in the DFT code, 2 runs (128 to 160 atoms): 34 to 69 s each on one H200.", "PBEsol stresses of the perfect crystal, for its lattice, in the DFT code (1 atoms): 5 s on 16 vCPUs (AMD EPYC).", "PBEsol single point, with a search for lower electronic states, in the DFT code, 2 runs (128 atoms): 21 to 34 s each on one H200.", "RPBE stresses of the perfect crystal, for its lattice, in the DFT code (1 atoms): 4 s on 16 vCPUs (AMD EPYC).", "RPBE single point, with a search for lower electronic states, in the DFT code (128 atoms): 20 s on one H200.", "RPBE single point, with a search for lower electronic states, in the DFT code (128 atoms): 17 s on one H100.", "PBEsol single point, with a search for lower electronic states, in the DFT code, 5 runs (160 atoms): 527 to 886 s each on 16 vCPUs (AMD EPYC, AMD EPYC 9R45, Intel Xeon).", "RPBE single point, with a search for lower electronic states, in the DFT code, 5 runs (160 atoms): 528 to 1,181 s each on 16 vCPUs (AMD EPYC, Intel Xeon, Intel Xeon 6975P-C).", "r²SCAN relaxation, 5 runs (160 atoms): 354 to 1,211 s each on 16 vCPUs (AMD EPYC, Intel Xeon)."]}